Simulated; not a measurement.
{"series": "Adsorption of the compounds SiX4 on α-cristobalite SiO₂(101) with 4.9 Si–CH₃ per nm²", "what_changes": "the ligands", "about": "These values are gathered from the members' own records, and the series may have further members that aren't given here. A pair of members is compared in the methods that have both. The methods disagree on it if two put it in opposite orders, each by more than any stated margin, and it's otherwise too close to tell if one is within that margin. Signs are counted likewise. A percentage is null where the mean size is within the margin. Agreement between methods doesn't show that they're right.", "quantities": [{"quantity": "adsorption energy, in eV", "methods_and_checks": ["Plane-wave PAW DFT, with one adsorbate in a periodic slab's cell. A learned potential proposed the poses, r²SCAN+rVV10 relaxed the best, and the other functionals took its lowest structure, which they relaxed again on metals and left as it was elsewhere, so another form may be lower in them. Each value is for the lowest structure found in which the adsorbate stays whole, counted from the clean slab and the free adsorbate, and is negative for binding. A member that reacted in every start, or in effect in its lowest structure, is missing. Reactions weren't searched for and no barrier was calculated, so a member with no remark on a lower product may be only metastable too. Members can also differ in their cell, as each one's coverage shows, and unlike surfaces in their slab's thickness and in how fully they're ended."], "members": [{"member": "SiH4", "note": "0.6 per nm²; no bond to the surface; its class is unchecked against measurements", "r²SCAN+rVV10": -0.16, "rev-vdW-DF2": -0.15, "RPBE-D3": -0.19, "HSE06-D3": -0.22, "ωB97M-V": -0.2}, {"member": "SiF4", "note": "0.6 per nm²; no bond to the surface; its class is unchecked against measurements", "r²SCAN+rVV10": -0.25, "rev-vdW-DF2": -0.17, "RPBE-D3": -0.22, "HSE06-D3": -0.24, "ωB97M-V": -0.24}, {"member": "SiCl4", "note": "0.6 per nm²; no bond to the surface; its class is unchecked against measurements", "r²SCAN+rVV10": -0.29, "rev-vdW-DF2": -0.25, "RPBE-D3": -0.31, "HSE06-D3": -0.37, "ωB97M-V": -0.35}, {"member": "SiMe4", "note": "0.6 per nm²; no bond to the surface; its class is unchecked against measurements", "r²SCAN+rVV10": -0.3, "rev-vdW-DF2": -0.28, "RPBE-D3": -0.36, "HSE06-D3": -0.37, "ωB97M-V": -0.35}, {"member": "Si(OEt)4", "note": "0.6 per nm²; no bond to the surface; its class is unchecked against measurements", "r²SCAN+rVV10": -0.6, "rev-vdW-DF2": -0.53, "RPBE-D3": -0.65, "HSE06-D3": -0.64, "ωB97M-V": -0.7}], "agreement": {"margin": 0.05, "all methods": {"on_each_member's_sign": {"agree": 5, "disagree": 0}, "on_each_pair's_order": {"agree": 6, "disagree": 0, "too_close_to_tell": 4}}, "rev-vdW-DF2 against r²SCAN+rVV10": {"on_each_member's_sign": {"agree": 5, "disagree": 0}, "on_each_pair's_order": {"agree": 6, "disagree": 0, "too_close_to_tell": 4}, "mean_difference": 0.044, "mean_absolute_difference_as_percent_of_the_mean_size": 13.7, "mean_absolute_difference_in_changes_between_members_as_percent_of_their_mean_size": 20.4}, "RPBE-D3 against r²SCAN+rVV10": {"on_each_member's_sign": {"agree": 5, "disagree": 0}, "on_each_pair's_order": {"agree": 6, "disagree": 0, "too_close_to_tell": 4}, "mean_difference": -0.026, "mean_absolute_difference_as_percent_of_the_mean_size": 11.9, "mean_absolute_difference_in_changes_between_members_as_percent_of_their_mean_size": 22.6}, "HSE06-D3 against r²SCAN+rVV10": {"on_each_member's_sign": {"agree": 5, "disagree": 0}, "on_each_pair's_order": {"agree": 6, "disagree": 0, "too_close_to_tell": 4}, "mean_difference": -0.048, "mean_absolute_difference_as_percent_of_the_mean_size": 16.3, "mean_absolute_difference_in_changes_between_members_as_percent_of_their_mean_size": 22.6}, "ωB97M-V against r²SCAN+rVV10": {"on_each_member's_sign": {"agree": 5, "disagree": 0}, "on_each_pair's_order": {"agree": 6, "disagree": 0, "too_close_to_tell": 4}, "mean_difference": -0.048, "mean_absolute_difference_as_percent_of_the_mean_size": 16.3, "mean_absolute_difference_in_changes_between_members_as_percent_of_their_mean_size": 25.8}}}]}